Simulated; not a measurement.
{"material": "amorphous Si₆₉Al₃₁ oxynitride with 24% N", "family": "silicate, aluminate and oxynitride glasses", "design": {"Al": 31, "Mg": 0, "Sr": 0, "La": 0, "Y": 0, "Sc": 0, "Ta": 0, "Ti": 0, "nitrogen": 24}, "nominal_atomic_percent": {"Si": 26.06, "Al": 11.71, "O": 47.29, "N": 14.93}, "method": "One small cell of this glass, which a learned potential quenched from the melt. r²SCAN in the DFT code relaxed the atoms without spin, in a cell whose volume the potential had set, and HSE06 was run on the result. A gap lies between a cell's highest filled and lowest empty levels at Γ, so tail and defect states count. The formation energy is from the elements' crystals and O₂ and N₂ molecules, with no correction. The quench is many orders of magnitude faster than any real melt's, and the glass has no hydrogen or pores, so a deposited film may be denser or lighter. This composition may crystallise, unmix or lose nitrogen when it is really melted.", "check_against_measurements": "None of these values has been checked against measurements.", "atoms_in_the_cell": {"Al": 10, "N": 12, "O": 39, "Si": 21}, "shows_crystalline_order": false, "formation_energy_ev_per_atom": -2.441, "r2scan_gap_ev": 4.176, "hse06_gap_ev": 5.158, "relaxation": {"converged": true, "steps": 5, "energy_change_ev": -0.089, "largest_force_left_ev_per_angstrom": 0.027}, "structure_from_the_learned_potential": {"cubic_cell_side_angstrom": 10.151, "positions_angstrom": {"Al": [[7.904, 6.339, 2.7], [9.293, 3.055, 6.307], [7.489, 3.325, 1.327], [7.704, 3.068, 8.583], [4.1, 3.326, 5.235], [2.971, 5.342, 2.812], [1.535, 4.973, 5.876], [6.128, 0.49, 7.93], [8.991, 0.317, 6.51], [9.358, 3.951, 3.735]], "N": [[2.808, 9.379, 9.59], [6.698, 4.516, 9.07], [0.701, 8.103, 3.247], [1.417, 8.271, 7.916], [7.641, 9.801, 0.64], [1.851, 9.725, 1.85], [6.582, 0.14, 3.297], [0.549, 3.488, 5.086], [1.415, 5.15, 7.759], [3.725, 4.061, 9.279], [9.489, 5.682, 3.264], [5.754, 2.499, 4.901]], "O": [[3.998, 8.96, 6.956], [4.529, 7.071, 5.242], [0.389, 6.624, 5.711], [8.237, 1.127, 5.156], [8.315, 2.186, 10.058], [10.131, 0.019, 9.557], [3.631, 6.713, 8.324], [4.278, 0.552, 1.701], [9.354, 0.168, 2.622], [9.646, 8.948, 6.153], [4.218, 9.301, 4.018], [0.985, 3.973, 10.052], [2.849, 2.145, 5.477], [2.821, 6.88, 1.975], [7.502, 2.778, 6.896], [6.969, 7.231, 9.835], [5.661, 9.366, 9.028], [1.865, 5.679, 4.159], [6.123, 0.159, 6.208], [8.001, 8.039, 2.563], [5.92, 4.935, 5.948], [7.647, 5.221, 1.257], [5.812, 2.128, 8.66], [5.778, 3.145, 0.955], [9.402, 3.608, 8.02], [9.153, 5.74, 9.298], [1.08, 0.748, 4.233], [5.484, 8.519, 1.528], [8.246, 4.067, 5.124], [2.53, 1.837, 0.264], [2.783, 4.016, 1.769], [6.479, 6.09, 3.642], [4.238, 4.747, 3.985], [3.351, 4.592, 6.427], [8.053, 0.48, 8.133], [2.152, 8.417, 5.406], [8.513, 2.965, 2.623], [0.8, 7.774, 0.406], [0.222, 1.496, 6.587]], "Si": [[0.202, 4.707, 8.822], [3.168, 8.314, 8.224], [1.658, 7.979, 1.801], [5.335, 5.817, 4.672], [5.367, 3.495, 9.567], [0.84, 8.118, 6.354], [3.104, 5.151, 8.035], [0.466, 6.61, 3.993], [2.943, 0.35, 0.781], [7.917, 9.614, 2.371], [5.098, 9.676, 2.664], [8.6, 0.554, 9.738], [1.088, 8.951, 9.447], [6.613, 0.957, 4.856], [1.275, 1.928, 5.306], [2.505, 3.47, 0.297], [0.673, 9.837, 3.093], [7.588, 5.743, 9.826], [6.393, 8.696, 0.149], [6.79, 3.586, 5.65], [3.777, 8.505, 5.381]]}}, "structure_relaxed_by_dft": {"cubic_cell_side_angstrom": 10.151, "positions_angstrom": {"Al": [[7.912, 6.333, 2.697], [9.323, 3.1, 6.316], [7.451, 3.325, 1.351], [7.715, 3.084, 8.572], [4.136, 3.342, 5.238], [2.973, 5.361, 2.804], [1.539, 4.999, 5.87], [6.107, 0.488, 7.921], [9.012, 0.326, 6.515], [9.376, 3.949, 3.719]], "N": [[2.81, 9.372, 9.601], [6.705, 4.521, 9.061], [0.698, 8.114, 3.246], [1.419, 8.257, 7.927], [7.631, 9.803, 0.643], [1.821, 9.74, 1.824], [6.567, 0.086, 3.31], [0.569, 3.504, 5.079], [1.415, 5.193, 7.759], [3.715, 4.075, 9.282], [9.5, 5.672, 3.247], [5.781, 2.477, 4.882]], "O": [[3.962, 8.987, 6.944], [4.54, 7.064, 5.262], [0.354, 6.619, 5.71], [8.217, 1.08, 5.16], [8.314, 2.184, 10.04], [10.122, 0.001, 9.549], [3.646, 6.731, 8.314], [4.282, 0.535, 1.703], [9.339, 0.176, 2.642], [9.684, 8.968, 6.14], [4.188, 9.275, 4.009], [0.996, 3.987, 10.051], [2.877, 2.153, 5.48], [2.819, 6.892, 1.962], [7.535, 2.762, 6.885], [6.976, 7.242, 9.844], [5.655, 9.37, 9.037], [1.87, 5.708, 4.159], [6.079, 0.16, 6.205], [8.035, 8.024, 2.532], [5.896, 4.869, 5.928], [7.61, 5.216, 1.263], [5.806, 2.139, 8.641], [5.752, 3.129, 0.943], [9.411, 3.656, 8.023], [9.164, 5.749, 9.354], [1.092, 0.747, 4.243], [5.475, 8.496, 1.525], [8.264, 4.069, 5.125], [2.552, 1.846, 0.277], [2.758, 4.008, 1.791], [6.495, 6.098, 3.667], [4.248, 4.757, 3.97], [3.349, 4.606, 6.436], [8.037, 0.456, 8.126], [2.156, 8.343, 5.41], [8.485, 2.973, 2.634], [0.802, 7.763, 0.407], [0.216, 1.532, 6.576]], "Si": [[0.214, 4.742, 8.838], [3.166, 8.33, 8.226], [1.652, 7.991, 1.802], [5.345, 5.806, 4.682], [5.367, 3.502, 9.558], [0.843, 8.094, 6.367], [3.105, 5.175, 8.038], [0.453, 6.621, 3.988], [2.944, 0.351, 0.788], [7.922, 9.597, 2.365], [5.087, 9.645, 2.664], [8.591, 0.55, 9.731], [1.088, 8.942, 9.457], [6.609, 0.919, 4.854], [1.296, 1.946, 5.302], [2.504, 3.475, 0.305], [0.668, 9.845, 3.092], [7.585, 5.747, 9.843], [6.388, 8.697, 0.156], [6.817, 3.554, 5.632], [3.771, 8.486, 5.382]]}}, "run_times": ["a learned potential's quench at 7 K/ps in LAMMPS, 4 melts to a run, 4 runs (397 to 400 atoms): 3,925 to 4,064 s each on 4 vCPUs (AMD EPYC).", "a learned potential's quench of 6 small cells in LAMMPS (82 atoms): 243 s on 4 vCPUs (AMD EPYC).", "r²SCAN relaxation, 6 runs (82 atoms): 20 to 57 s each on 16 vCPUs (Intel Xeon).", "r²SCAN single point, 6 runs (82 atoms): 6 to 11 s each on 16 vCPUs (AMD EPYC, Intel Xeon).", "HSE06 single point, 6 runs (82 atoms): 13 to 51 s each on 16 vCPUs (AMD EPYC, Intel Xeon)."]}